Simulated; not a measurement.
{"title": "Cl dissolved in WC, between its sites and at its vacancies", "series": ["Cl in conducting carbides, at vacancies", "Cl in conducting carbides, between the sites", "Light impurities in WC, at C vacancies", "Light impurities in WC, at W vacancies", "Light impurities in WC, between the sites"], "method": "Plane-wave PAW DFT in VASP 6.6.1, in a neutral periodic cell of the ideal crystal, of fixed size, with no spin–orbit coupling. The supercells have no spin, though PBEsol tested the guest's main structures for a moment. The learned potentials PET-OMat-S 1.0 and PET-MAD-S 1.6 proposed structures and shaped the optimiser's steps, and give none of the values. r²SCAN relaxed them with quicker settings: a coarse 2×2×2 k-mesh, a smearing of 0.2 eV, a cutoff of 400 eV, and softer PAW datasets, some with fewer semicore shells. Those also gave the guest's force constants, by central differences with the host held still. Its final energies are single points at 500 eV, with the recommended or harder datasets, on a 5×5×5 mesh in the coarse mesh's density (Harris's energy), extrapolated from a smearing of 0.1 eV to none. For those each structure was given any symmetry that it had within 0.1 Å, and stretched to those datasets' lattice, which was relaxed at 800 eV. r²SCAN+rVV10, PBEsol and RPBE gave single points at those structures on the coarse mesh, stretched to each one's own lattice (for r²SCAN+rVV10 only to first order, by the pressure), and take r²SCAN's correction for the mesh and its force constants. Each relaxed its own gases and elements.", "search": "Each potential relaxed the guest from starts all over the crystal and within 2.8 Å of each vacancy, and shook the lowest forms. Forms with a neighbour of another element in the vacancy, and the guest at that neighbour's site, were also sought. r²SCAN screened the unlike low ones by single points, and relaxed the likeliest. A lower form can be missed, and the guest meets no other defect or guest. Twenty random cases were searched again, harder and from another seed but with the same potentials. They gave no lower interstitial, and one trap that was 0.04 eV lower. ", "definitions": "A solution energy is that of putting one guest atom in the crystal, in the lowest form found, and is positive where that costs energy. It's static unless it has the zero-point energies, of the guest and the gas alone. At a vacancy the guest may take the empty site or lie beside it, and the removed atom joins its own pure element (diamond; body-centred cubic W), so those energies are lower in a crystal that is poor in that element, and the sites are not for one equilibrium. A binding energy is that gained when an interstitial guest meets a vacancy that is already there. A solubility is the guests per host atom in equilibrium with 1 bar of each named gas, for an ideal gas and guests that don't meet. Above about −2 it only says how far the guest's activity must fall for the solution to be dilute, and any compound that the guest forms with the host would cap it. Values at a temperature count the guest's own harmonic vibrations and its equivalent places, but not the host's vibrations, expansion, melting or changes of phase, which can be worth a decade or two. A relaxation volume is the defect's swelling of the crystal at a fixed shape: the rise in the cell's pressure times its volume, over the bulk modulus for an even scaling of the perfect crystal. A free crystal's can differ much where the crystal is anisotropic or its atoms shift under pressure, and a small one even in sign. The strain energy is roughly what the even swelling would release, and hasn't been taken off.", "known_errors": "We found no sound measurement for this sort of guest and host, so these values are unchecked. In tests, a still finer mesh moved solution and binding energies by up to 0.07 eV (6%) in eight cases, harder datasets at 600 eV by up to 0.04 eV (1%) in six, and a self-consistent density moved five solution energies by up to 0.03 eV (1%). Seventeen metals' vacancies were within 3% of a second program's. The fine mesh's own correction can be 0.6 eV (20 to 60%), so the other methods, which borrow it, aren't wholly independent. The cell's size wasn't tested. Relaxation volumes come from the coarse mesh, and were up to 12% off for five interstitials, and probably about 20% for copper's vacancy, though one doubtful test gave 50%.", "doubts": ["Some of these results are doubtful; see the notes after them."], "host": {"name": "WC", "structure": "WC type", "space_group": "P-6m2 (187)", "r²SCAN lattice constants, Å": [2.917, 2.917, 2.839], "r²SCAN bulk modulus, under a uniform stretch with no relaxation, GPa": 405, "supercell": "128 sites, about 11 Å or more from their images", "formation energy, eV per atom": {"r²SCAN": -0.21, "r²SCAN+rVV10": -0.21, "PBEsol": -0.23, "RPBE": -0.19}, "r²SCAN mean Bader charges, e": {"W": 1.43, "C": -1.43}}, "forms": {"as an interstitial": {"solution energy, eV": {"from Cl₂ gas": {"static": {"r²SCAN": 8.57, "r²SCAN+rVV10": 8.41, "PBEsol": 8.18, "RPBE": 8.77}, "with zero-point energies": {"r²SCAN": 8.63, "r²SCAN+rVV10": 8.47, "PBEsol": 8.24, "RPBE": 8.83}}, "from HCl, leaving H₂": {"static": {"r²SCAN": 9.54, "r²SCAN+rVV10": 9.37, "PBEsol": 9.12, "RPBE": 9.68}, "with zero-point energies": {"r²SCAN": 9.57, "r²SCAN+rVV10": 9.4, "PBEsol": 9.14, "RPBE": 9.71}}}, "agreement": "r²SCAN, r²SCAN+rVV10, PBEsol and RPBE put the static solution energy from Cl₂ gas from 8.18 to 8.77 eV, a spread of 7% of r²SCAN's value.", "log₁₀ of the solubility in this form": {"under Cl₂": {"100 °C": {"r²SCAN": -120.9, "r²SCAN+rVV10": -118.8, "PBEsol": -115.7, "RPBE": -123.7}, "400 °C": {"r²SCAN": -69.1, "r²SCAN+rVV10": -67.9, "PBEsol": -66.2, "RPBE": -70.6}, "800 °C": {"r²SCAN": -45.0, "r²SCAN+rVV10": -44.2, "PBEsol": -43.2, "RPBE": -45.9}}, "under HCl and H₂": {"100 °C": {"r²SCAN": -134.2, "r²SCAN+rVV10": -132.0, "PBEsol": -128.5, "RPBE": -136.2}, "400 °C": {"r²SCAN": -76.7, "r²SCAN+rVV10": -75.4, "PBEsol": -73.5, "RPBE": -77.7}, "800 °C": {"r²SCAN": -49.8, "r²SCAN+rVV10": -49.1, "PBEsol": -47.9, "RPBE": -50.5}}}, "r²SCAN's lowest form": {"form": "The guest is on a site of C, 0.05 Å from its centre. Site with no atom of its own within 0.7 Å: C (2.8 Å from the guest). An atom of C (2.8 Å from the guest) lies off the sites, or shares one. An atom of C (2.8 Å from the guest) lies off the sites, or shares one.", "guest's nearest atoms' distances, Å": {"W": [2.33, 2.33, 2.35, 2.36, 2.36, 2.36], "C": [2.84, 2.84, 2.88, 2.92, 2.92, 2.96, 2.96, 2.96, 2.96]}, "guest's Bader charge, e": -0.85, "guest's Bader volume, Å³": 12.4, "quanta of the guest's vibrations, meV": [50, 52, 53], "relaxation volume, Å³": 16.3, "strain energy of the fixed cell, eV": 0.25, "atoms around the guest (x y z from it, Å)": "W -1.54 0.85 -1.53; W 1.54 0.85 -1.53; W 0.00 -1.79 -1.52; W 0.00 -1.88 1.42; W -1.68 0.89 1.40; W 1.68 0.89 1.40; C -0.65 -0.21 2.76; C 0.65 -0.21 2.76; C 0.00 -0.03 -2.88; C -1.48 2.51 -0.06; C 1.48 2.51 -0.06; C 2.96 -0.02 -0.06; C -2.96 -0.02 -0.06; C 1.46 -2.58 -0.05; C -1.46 -2.58 -0.05"}, "other low forms": [{"static energy over that form, eV": {"r²SCAN": 0.12, "r²SCAN+rVV10": 0.13, "PBEsol": 0.17, "RPBE": 0.13}, "in r²SCAN": {"form": "The guest is on a site of C, 0.05 Å from its centre. Site with no atom of its own within 0.7 Å: C (2.8 Å from the guest). An atom of C (2.9 Å from the guest) lies off the sites, or shares one. An atom of C (2.9 Å from the guest) lies off the sites, or shares one.", "guest's nearest atoms' distances, Å": {"W": [2.33, 2.34, 2.34, 2.35, 2.35, 2.36], "C": [2.86, 2.88, 2.89, 2.93, 2.93, 2.95, 2.95, 2.97, 2.97]}, "guest's Bader charge, e": -0.86, "guest's Bader volume, Å³": 12.4, "quanta of the guest's vibrations, meV": [51, 52, 53], "relaxation volume, Å³": 16.9, "strain energy of the fixed cell, eV": 0.27, "atoms around the guest (x y z from it, Å)": "W 0.00 -1.76 -1.53; W -1.53 0.90 -1.53; W 1.53 0.90 -1.53; W -1.59 1.00 1.40; W 1.59 1.00 1.40; W 0.00 -1.91 1.38; C 0.00 0.76 2.75; C 0.00 0.02 -2.88; C 0.00 -0.53 2.84; C 2.93 0.03 -0.06; C -2.93 0.03 -0.06; C 1.47 -2.55 -0.07; C -1.47 -2.55 -0.07; C -1.48 2.57 -0.06; C 1.48 2.57 -0.06"}}]}, "at the C vacancy": {"lone vacancy's formation energy, eV": {"r²SCAN": 2.55, "r²SCAN+rVV10": 2.63, "PBEsol": 2.61, "RPBE": 2.36}, "solution energy, with the making of the vacancy, eV": {"from Cl₂ gas": {"static": {"r²SCAN": 3.27, "r²SCAN+rVV10": 3.07, "PBEsol": 3.02, "RPBE": 3.81}, "with zero-point energies": {"r²SCAN": 3.33, "r²SCAN+rVV10": 3.13, "PBEsol": 3.08, "RPBE": 3.87}}, "from HCl, leaving H₂": {"static": {"r²SCAN": 4.24, "r²SCAN+rVV10": 4.04, "PBEsol": 3.96, "RPBE": 4.72}, "with zero-point energies": {"r²SCAN": 4.28, "r²SCAN+rVV10": 4.07, "PBEsol": 3.99, "RPBE": 4.75}}}, "binding energy, eV": {"static": {"r²SCAN": 7.85, "r²SCAN+rVV10": 7.97, "PBEsol": 7.77, "RPBE": 7.33}, "with zero-point energies": {"r²SCAN": 7.84, "r²SCAN+rVV10": 7.96, "PBEsol": 7.77, "RPBE": 7.32}}, "agreement": "r²SCAN, r²SCAN+rVV10, PBEsol and RPBE put the static binding energy from 7.33 to 7.97 eV, a spread of 8% of r²SCAN's value.", "log₁₀ of the vacancies per host atom that would trap half of the guests": {"100 °C": {"r²SCAN": -105.4, "r²SCAN+rVV10": -107.0, "PBEsol": -104.4, "RPBE": -98.4}, "400 °C": {"r²SCAN": -58.2, "r²SCAN+rVV10": -59.0, "PBEsol": -57.6, "RPBE": -54.3}, "800 °C": {"r²SCAN": -36.2, "r²SCAN+rVV10": -36.8, "PBEsol": -35.9, "RPBE": -33.8}}, "in r²SCAN": {"form": "The guest is on a site of C, 0.0 Å from its centre.", "guest's nearest atoms' distances, Å": {"W": [2.31, 2.31, 2.31, 2.31, 2.31, 2.31], "C": [2.84, 2.84, 2.93, 2.93, 2.93, 2.93, 2.93, 2.93]}, "guest's Bader charge, e": -0.88, "guest's Bader volume, Å³": 12.0, "quanta of the guest's vibrations, meV": [54, 54, 56], "relaxation volume, Å³": 7.5, "strain energy of the fixed cell, eV": 0.05, "atoms around the guest (x y z from it, Å)": "W 0.00 -1.77 -1.49; W 0.00 -1.77 1.49; W -1.54 0.89 -1.49; W -1.54 0.89 1.49; W 1.54 0.89 -1.49; W 1.54 0.89 1.49; C 0.00 0.00 2.84; C 0.00 0.00 -2.84; C 2.93 0.02 0.00; C -2.93 0.02 0.00; C -1.48 2.53 0.00; C 1.48 2.53 0.00; C 1.45 -2.54 0.00; C -1.45 -2.54 0.00"}}, "at the W vacancy": {"lone vacancy's formation energy, eV": {"r²SCAN": 6.42, "r²SCAN+rVV10": 6.64, "PBEsol": 6.71, "RPBE": 6.02}, "solution energy, with the making of the vacancy, eV": {"from Cl₂ gas": {"static": {"r²SCAN": 8.38, "r²SCAN+rVV10": 8.31, "PBEsol": 8.23, "RPBE": 8.57}, "with zero-point energies": {"r²SCAN": 8.43, "r²SCAN+rVV10": 8.36, "PBEsol": 8.28, "RPBE": 8.62}}, "from HCl, leaving H₂": {"static": {"r²SCAN": 9.35, "r²SCAN+rVV10": 9.28, "PBEsol": 9.17, "RPBE": 9.48}, "with zero-point energies": {"r²SCAN": 9.37, "r²SCAN+rVV10": 9.3, "PBEsol": 9.19, "RPBE": 9.5}}}, "binding energy, eV": {"static": {"r²SCAN": 6.61, "r²SCAN+rVV10": 6.74, "PBEsol": 6.66, "RPBE": 6.23}, "with zero-point energies": {"r²SCAN": 6.62, "r²SCAN+rVV10": 6.75, "PBEsol": 6.67, "RPBE": 6.23}}, "agreement": "r²SCAN, r²SCAN+rVV10, PBEsol and RPBE put the static binding energy from 6.23 to 6.74 eV, a spread of 8% of r²SCAN's value.", "log₁₀ of the vacancies per host atom that would trap half of the guests": {"100 °C": {"r²SCAN": -89.8, "r²SCAN+rVV10": -91.5, "PBEsol": -90.4, "RPBE": -84.6}, "400 °C": {"r²SCAN": -50.0, "r²SCAN+rVV10": -50.9, "PBEsol": -50.3, "RPBE": -47.1}, "800 °C": {"r²SCAN": -31.4, "r²SCAN+rVV10": -32.0, "PBEsol": -31.7, "RPBE": -29.6}}, "in r²SCAN": {"form": "The guest is on a site of C, 0.3 Å from its centre. Site with no atom of its own within 0.7 Å: W (1.9 Å from the guest). An atom of C (3.3 Å from the guest) lies off the sites, or shares one.", "guest's nearest atoms' distances, Å": {"W": [2.27, 2.31, 2.31, 2.47, 2.47], "C": [2.79, 2.81, 2.81, 2.93, 2.93]}, "guest's Bader charge, e": -0.73, "guest's Bader volume, Å³": 13.8, "quanta of the guest's vibrations, meV": [32, 47, 60], "relaxation volume, Å³": 5.7, "strain energy of the fixed cell, eV": 0.03, "atoms around the guest (x y z from it, Å)": "W 0.00 -1.57 1.64; W -1.52 1.13 -1.32; W 1.52 1.13 -1.32; W -1.49 1.10 1.63; W 1.49 1.10 1.63; C 0.00 0.36 -2.77; C 1.52 -2.34 0.28; C -1.52 -2.34 0.28; C 2.92 0.25 0.17; C -2.92 0.25 0.17; C 0.00 0.24 2.99; C -1.46 2.76 0.17; C 1.46 2.76 0.17; C 0.00 -2.47 -2.21; W 2.89 -1.44 -1.21; W -2.89 -1.44 -1.21"}}}, "notes_on_the_results": {"doubts": ["The fixed cell holds 0.25 eV of strain with the lowest interstitial, and in a larger one its energy would probably be lower by half of that or more."]}, "run_times": ["a perfect crystal, relaxed in r²SCAN in VASP, 4 runs (1 to 2 atoms): 68 to 289 s each on 32 vCPUs (AMD EPYC, Intel Xeon).", "a perfect crystal, relaxed in PBEsol in VASP, 3 runs (1 to 2 atoms): 49 to 114 s each on 32 vCPUs (AMD EPYC).", "a perfect crystal, relaxed in RPBE in VASP, 3 runs (1 to 2 atoms): 35 to 168 s each on 32 vCPUs (AMD EPYC, Intel Xeon).", "a perfect crystal, relaxed in r²SCAN+rVV10 in VASP, 3 runs (1 to 2 atoms): 68 to 114 s each on 32 vCPUs (AMD EPYC).", "a reference gas, relaxed in r²SCAN in VASP, with its vibrations, 3 runs (2 atoms): 197 to 272 s each on 16 vCPUs (AMD EPYC).", "a reference gas, relaxed in PBEsol in VASP, with its vibrations, 3 runs (2 atoms): 118 to 195 s each on 16 vCPUs (AMD EPYC).", "a reference gas, relaxed in RPBE in VASP, with its vibrations, 3 runs (2 atoms): 90 to 118 s each on 16 vCPUs (AMD EPYC).", "a reference gas, relaxed in r²SCAN+rVV10 in VASP, with its vibrations, 3 runs (2 atoms): 550 to 918 s each on 16 vCPUs (AMD EPYC).", "single points in r²SCAN and r²SCAN+rVV10 in VASP, with Bader charges by critic2, and r²SCAN's levels on the fine mesh, 8 runs (127 to 129 atoms): 2,883 to 7,638 s each on 32 vCPUs (AMD EPYC, Intel Xeon).", "a PBEsol single point in VASP, on the coarse mesh, 8 runs (127 to 129 atoms): 568 to 1,108 s each on 16 vCPUs (AMD EPYC, Intel Xeon).", "a RPBE single point in VASP, on the coarse mesh, 8 runs (127 to 129 atoms): 769 to 1,200 s each on 16 vCPUs (AMD EPYC, Intel Xeon).", "a search for forms and paths with the learned potential PET-OMat-S 1.0, which only proposes structures (129 atoms): 1,900 s on 8 vCPUs (AMD EPYC).", "a search for forms and paths with the learned potential PET-MAD-S 1.6, which only proposes structures (129 atoms): 6,326 s on 8 vCPUs (AMD EPYC).", "the choice of the next runs, with any further paths from the learned potential PET-OMat-S 1.0, 7 runs: 3 to 7 s each on 4 vCPUs (AMD EPYC, Intel Xeon).", "a r²SCAN single point in VASP, to screen a proposed structure, 54 runs (127 to 129 atoms): 515 to 1,441 s each on 16 vCPUs (AMD EPYC, Intel Xeon).", "a r²SCAN relaxation in VASP, with the guest's force constants, 9 runs (128 to 129 atoms): 1,641 to 5,578 s each on 32 vCPUs (AMD EPYC, Intel Xeon).", "a r²SCAN search for a saddle in VASP, with the guest's force constants and a descent to its ends, 2 runs (129 atoms): 1,639 to 8,896 s each on 32 vCPUs (AMD EPYC).", "a r²SCAN search for a saddle in VASP, from an elastic band, with the guest's force constants and a descent to its ends (129 atoms): 17,953 s on 32 vCPUs (AMD EPYC).", "PBEsol single points in VASP, with and without spin, 4 runs (128 to 129 atoms): 1,431 to 2,214 s each on 16 vCPUs (AMD EPYC, Intel Xeon).", "a search for single sites' forms with the learned potential PET-MAD-S 1.6, which only proposes structures, 2 runs (127 atoms): 602 to 672 s each on 4 vCPUs (AMD EPYC).", "a search for single sites' forms with the learned potential PET-OMat-S 1.0, which only proposes structures, 2 runs (127 atoms): 500 to 505 s each on 4 vCPUs (AMD EPYC).", "a r²SCAN relaxation in VASP, 2 runs (127 atoms): 729 to 966 s each on 32 vCPUs (AMD EPYC).", "a search for the guest's forms at a vacancy with the learned potential PET-OMat-S 1.0, which only proposes structures, 4 runs (128 atoms): 95 to 181 s each on 8 vCPUs (AMD EPYC, Intel Xeon).", "a search for the guest's forms at a vacancy with the learned potential PET-MAD-S 1.6, which only proposes structures, 2 runs (128 atoms): 198 to 266 s each on 8 vCPUs (AMD EPYC, Intel Xeon)."]}